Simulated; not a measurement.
{"material": "Fm-3m LiCl(100) on I-42d CuGaS₂(110)", "family": "junctions of semiconductors and insulators", "design": {"substrate": "CuGaS2", "film": "LiCl", "fit": 1}, "method": "One abrupt interface between two stoichiometric slabs in vacuum, at 0 K, with the film strained to the substrate. Indices are on the axes of each space group's standard setting. Each crystal was relaxed beforehand in r²SCAN+rVV10 in VASP. The learned potential PET-MAD ranked its faces and endings, and with D3 chose the arrangement, and but for magnetic metals and some other magnets set the film's thinning and inner displacements and each slab's far face, which DFT holds as they are. r²SCAN+rVV10 in our DFT code (PAW, 480 eV, dipole correction) relaxed up to 6 Å on each side of the interface, and the same atoms of each slab alone, for up to three pairs of endings. The values are those of the pair with the highest work of separation less the cost of its two cuts, which is the potential's less what the bare slabs gain in DFT. Band edges are those of the unstrained bulk crystals in HSE06, plus any spin–orbit shift from r²SCAN in VASP, lined up by the atoms' potentials in each slab's middle, and followed to the interface along any field there.", "check_against_measurements": {"summary": "The valence offsets were compared with published measurements on 103 pairs, whatever face was measured, and the conduction offsets on 40, many of them derived from measured gaps. They were 0.91 and 0.93 eV off (root mean square). Half of the valence offsets were within 0.38 eV, but 19 missed by over 1 eV, and the worst by 3.9 eV. Sorted afterwards, those with a face that is said to be made neutral by a partly filled plane, or with a warning of a field, did no better than predicting no change, and those with a gap of over 6 eV were about 1.2 eV off. The work and the dipole are unchecked. About a fifth of the library was added after this comparison: most of its magnets, ordered alloys and semimetals, every crystal of over 24 atoms, and those with Pr, Nd or a noble gas.", "properties": {"valence offset": {"bar": "missed, with a mean error in a change of 0.92 eV, against a bar of 0.35 and 1.76 for predicting no change", "least_change_taken_as_resolved": "0.95 eV"}, "conduction offset": {"bar": "missed, with a mean error in a change of 0.70 eV, against a bar of 0.35 and 1.42 for predicting no change", "least_change_taken_as_resolved": "0.95 eV"}}}, "known_limit": "Our DFT code often warns that a k-mesh, which is shifted off Γ, lacks the crystal's symmetry. For 107 bulk crystals with that warning, the HSE06 gaps were within 0.1 eV of VASP's. Its effect on the slabs is untested.", "warnings": ["Nothing tests how far the two crystals would react in time, or whether this interface could be grown. Other faces, endings or oxygen contents can give very different values."], "substrate": {"formula": "CuGaS2", "space_group": "I-42d", "lattice_lengths_A": [5.306, 5.306, 10.462], "face": "(110)", "cells_in_the_ending": 1, "outer_planes_before_relaxing": "CuGaS₂, CuGaS₂ at 1.9 Å", "on_the_relaxed_bare_face": "each element's outermost atom lies at a depth of 0.0 Å for S, 0.8 Å for Cu and 0.8 Å for Ga", "hse06_gap_eV": 2.18, "r2scan_rvv10_gap_without_spin_orbit_coupling_eV": 1.28, "spin_orbit_coupling_included": true, "bare_ionisation_energy_eV": 6.03, "bare_electron_affinity_eV": 3.84}, "film": {"formula": "LiCl", "space_group": "Fm-3m", "lattice_lengths_A": [5.083, 5.083, 5.083], "face": "(100)", "cells_in_the_ending": 1, "outer_planes_before_relaxing": "LiCl, LiCl at 2.5 Å", "on_the_relaxed_bare_face": "each element's outermost atom lies at a depth of 0.0 Å for Cl and 0.2 Å for Li", "note": "The lattice lengths are the unstrained crystal's, and the bare levels the strained film's.", "hse06_gap_eV": 7.89, "r2scan_rvv10_gap_without_spin_orbit_coupling_eV": 7.33, "spin_orbit_coupling_included": false, "bare_ionisation_energy_eV": 7.85, "bare_electron_affinity_eV": -0.04}, "fit": "6 cells of LiCl(100) on 2 of CuGaS₂(110), with [011] along [1-10], in 78.5 Å² and 192 atoms; the film is strained by +4.4% and −3.0% in the plane and −0.4% along its normal", "values": {"valence_offset_eV": -2.69, "conduction_offset_eV": 3.02, "work_of_separation_J_per_m2": 0.34, "shortest_distance_across_A": 2.41, "interface_dipole_eV": -0.87, "alignment": "straddling (type I), with the lower conduction edge in CuGaS₂ and the higher valence edge in CuGaS₂"}, "standard_errors": {}, "definitions": {"valence_offset_eV": "The film's valence edge less the substrate's.", "conduction_offset_eV": "The film's conduction edge less the substrate's.", "work_of_separation_J_per_m2": "The energy to part the interface into two relaxed slabs, with the film still strained.", "shortest_distance_across_A": "The shortest distance between an atom of the substrate and one of the film.", "interface_dipole_eV": "How far joining raises the film's levels against the substrate's, from where a common vacuum level puts them."}, "search": ["the learned potential PET-MAD, with D3's dispersion, relaxed 32 placings, and has a work of separation of 0.41 J/m² for this one", "CuGaS₂ ends, before relaxing and in one cell of its face, in CuGaS₂, CuGaS₂ at 1.9 Å", "LiCl ends, before relaxing and in one cell of its face, in LiCl, LiCl at 2.5 Å"], "other_endings": [], "bonding": "shortest distance across 2.41 Å (Cl–Ga, the film's atom first); contacts within 1.17 times their covalent radii and 0.7 Å of both atoms' shortest: Cl–Ga 1.3 per nm² at 2.41 Å, Li–S 3.8 per nm² at 2.51–2.67 Å", "structure": {"cell_A": [[4.373, 6.097, 0.0], [-8.502, 6.097, 0.0], [0.0, 0.0, 56.0]], "symbols": "S Cu Ga S S Cu Ga S S Cu Ga S S Cu Ga S S Cu Ga S S Cu Ga S S Cu Ga S S Cu Ga S S Cu Ga S S Cu Ga S S Cu Ga S S Cu Ga S S Cu Ga S S Cu Ga S S Cu Ga S S Cu Ga S S Cu Ga S S Cu Ga S S Cu Ga S S Cu Ga S S Cu Ga S S Cu Ga S S Cu Ga S S Cu Ga S Li Cl Li Cl Li Cl Li Cl Li Cl Li Cl Li Cl Li Cl Li Cl Li Cl Li Cl Li Cl Li Cl Li Cl Li Cl Li Cl Li Cl Li Cl Li Cl Li Cl Li Cl Li Cl Li Cl Li Cl Li Cl Li Cl Li Cl Li Cl Li Cl Li Cl Li Cl Li Cl Li Cl Li Cl Li Cl Li Cl Li Cl Li Cl Li Cl Li Cl Li Cl Li Cl Li Cl Li Cl Li Cl Li Cl Li Cl Li Cl", "substrate_atoms": 96, "positions_from_the_learned_potential_A": [[-1.05, 5.41, 7.62], [-1.37, 3.24, 8.15], [-5.57, 6.47, 8.14], [-5.25, 8.43, 7.3], [0.09, 2.28, 9.53], [-6.15, 8.97, 9.32], [-2.13, 6.09, 9.49], [2.2, 5.25, 9.5], [-5.24, 8.38, 11.36], [-5.29, 6.09, 11.36], [-1.01, 3.06, 11.37], [-1.02, 5.35, 11.38], [2.22, 5.34, 13.25], [0.0, 0.0, 13.25], [2.19, 3.05, 13.25], [0.03, 2.29, 13.25], [-1.0, 5.33, 15.12], [-1.03, 3.05, 15.12], [-5.28, 6.1, 15.12], [-5.25, 8.39, 15.13], [0.03, 2.29, 17.0], [2.19, 3.05, 17.0], [0.0, 0.0, 17.0], [2.22, 5.33, 17.0], [-5.25, 8.38, 18.87], [-5.28, 6.1, 18.88], [-1.03, 3.05, 18.88], [-1.0, 5.34, 18.88], [2.22, 5.34, 20.75], [0.0, 0.0, 20.75], [2.19, 3.05, 20.75], [0.03, 2.29, 20.75], [-1.0, 5.33, 22.63], [-3.1, 9.15, 22.63], [-5.28, 6.1, 22.63], [-5.25, 8.39, 22.63], [0.06, 2.27, 24.48], [-6.26, 9.09, 24.59], [-8.47, 6.08, 24.53], [2.25, 5.29, 24.47], [-5.27, 8.36, 26.52], [-5.15, 6.05, 26.52], [-3.1, 9.13, 26.46], [-0.93, 5.34, 26.28], [2.05, 5.47, 28.31], [4.04, 6.22, 27.75], [1.94, 3.29, 28.14], [-0.1, 2.31, 28.19], [-7.49, 5.41, 7.62], [-3.43, 9.33, 8.15], [0.86, 6.47, 8.14], [-3.19, 2.34, 7.3], [-1.98, 8.38, 9.53], [0.29, 8.97, 9.32], [4.31, 6.09, 9.49], [-4.24, 5.25, 9.5], [-3.17, 2.29, 11.36], [1.14, 6.09, 11.36], [-3.08, 9.16, 11.37], [-3.08, 11.44, 11.38], [-4.22, 5.34, 13.25], [-2.06, 6.1, 13.25], [-4.25, 3.05, 13.25], [-2.04, 8.38, 13.25], [-3.07, 11.43, 15.12], [-3.1, 9.15, 15.12], [1.15, 6.1, 15.12], [-3.19, 2.29, 15.13], [-2.03, 8.39, 17.0], [-4.25, 3.05, 17.0], [-2.06, 6.1, 17.0], [-4.22, 5.33, 17.0], [1.18, 8.38, 18.87], [1.15, 6.1, 18.88], [-3.1, 9.15, 18.88], [-7.44, 5.34, 18.88], [-4.22, 5.34, 20.75], [-2.06, 6.1, 20.75], [-4.25, 3.05, 20.75], [-2.04, 8.38, 20.75], [-3.07, 11.43, 22.63], [-1.03, 3.05, 22.63], [1.15, 6.1, 22.63], [-3.19, 2.29, 22.63], [-2.08, 8.4, 24.52], [0.06, 9.17, 24.46], [-2.08, 6.12, 24.48], [-4.24, 5.36, 24.52], [1.16, 8.38, 26.3], [1.23, 6.1, 26.32], [-1.09, 3.06, 26.3], [-7.35, 5.32, 26.38], [-4.22, 5.31, 28.45], [-2.33, 6.18, 27.76], [-4.29, 3.13, 28.13], [-2.01, 8.33, 28.28], [-1.49, 10.28, 48.53], [-4.0, 9.76, 48.7], [-3.99, 9.77, 46.18], [-1.5, 10.27, 46.11], [-1.49, 10.27, 43.61], [-4.0, 9.76, 43.61], [-4.0, 9.76, 41.08], [-1.49, 10.27, 41.08], [-1.49, 10.27, 38.55], [-4.0, 9.76, 38.55], [-4.0, 9.76, 36.02], [-1.49, 10.27, 36.02], [-1.47, 10.27, 33.56], [-4.07, 9.77, 33.54], [-3.89, 9.8, 31.15], [-1.54, 10.25, 31.18], [1.34, 8.24, 48.53], [-1.17, 7.73, 48.7], [-1.16, 7.74, 46.18], [1.34, 8.24, 46.11], [1.34, 8.24, 43.61], [-1.17, 7.73, 43.61], [-1.17, 7.73, 41.08], [1.34, 8.24, 41.08], [1.34, 8.24, 38.55], [-1.17, 7.73, 38.55], [-1.17, 7.73, 36.02], [1.34, 8.24, 36.02], [1.34, 8.25, 33.65], [-1.1, 7.71, 33.49], [-1.34, 7.73, 31.04], [1.1, 8.34, 30.14], [4.18, 6.21, 48.53], [1.67, 5.7, 48.7], [1.67, 5.71, 46.18], [4.17, 6.2, 46.11], [4.17, 6.21, 43.61], [1.66, 5.7, 43.61], [1.66, 5.7, 41.08], [4.17, 6.21, 41.08], [4.17, 6.21, 38.55], [1.66, 5.7, 38.55], [1.66, 5.7, 36.02], [4.17, 6.21, 36.02], [4.17, 6.22, 33.44], [1.65, 5.71, 33.31], [1.61, 5.76, 30.71], [4.2, 6.21, 30.97], [-3.68, 7.23, 48.53], [-6.19, 6.71, 48.7], [-6.18, 6.72, 46.18], [-3.68, 7.22, 46.11], [-3.68, 7.22, 43.61], [-6.19, 6.71, 43.61], [-6.19, 6.71, 41.08], [-3.68, 7.22, 41.08], [-3.68, 7.22, 38.55], [-6.19, 6.71, 38.55], [-6.19, 6.71, 36.02], [-3.68, 7.22, 36.02], [-3.69, 7.22, 33.56], [-6.21, 6.76, 33.52], [-6.14, 6.54, 31.09], [-3.66, 7.27, 31.19], [-0.84, 5.2, 48.53], [-3.35, 4.68, 48.7], [-3.35, 4.69, 46.18], [-0.85, 5.19, 46.11], [-0.85, 5.19, 43.61], [-3.36, 4.68, 43.61], [-3.36, 4.68, 41.08], [-0.85, 5.19, 41.08], [-0.85, 5.19, 38.55], [-3.36, 4.68, 38.55], [-3.36, 4.68, 36.02], [-0.85, 5.19, 36.02], [-0.86, 5.19, 33.38], [-3.33, 4.62, 33.45], [-3.41, 4.9, 30.88], [-0.85, 5.17, 30.78], [1.99, 3.16, 48.53], [-0.52, 2.65, 48.7], [-0.51, 2.66, 46.18], [1.99, 3.16, 46.11], [1.99, 3.16, 43.61], [-0.52, 2.65, 43.61], [-0.52, 2.65, 41.08], [1.99, 3.16, 41.08], [1.99, 3.16, 38.55], [-0.52, 2.65, 38.55], [-0.52, 2.65, 36.02], [1.99, 3.16, 36.02], [1.97, 3.17, 33.63], [-0.53, 2.66, 33.33], [-0.52, 2.67, 30.74], [-6.31, 9.0, 30.52]], "relaxed_positions_A": [[-1.05, 5.41, 7.62], [-1.37, 3.24, 8.15], [-5.57, 6.47, 8.14], [-5.25, 8.43, 7.3], [0.09, 2.28, 9.53], [-6.15, 8.97, 9.32], [-2.13, 6.09, 9.49], [2.2, 5.25, 9.5], [-5.24, 8.38, 11.36], [-5.29, 6.09, 11.36], [-1.01, 3.06, 11.37], [-1.02, 5.35, 11.38], [2.22, 5.34, 13.25], [0.0, 0.0, 13.25], [2.19, 3.05, 13.25], [0.03, 2.29, 13.25], [-1.0, 5.33, 15.12], [-1.03, 3.05, 15.12], [-5.28, 6.1, 15.12], [-5.25, 8.39, 15.13], [0.03, 2.29, 17.0], [2.19, 3.05, 17.0], [0.0, 0.0, 17.0], [2.22, 5.33, 17.0], [-5.25, 8.38, 18.87], [-5.28, 6.1, 18.88], [-1.03, 3.05, 18.88], [-1.0, 5.34, 18.88], [2.22, 5.34, 20.75], [0.0, 0.0, 20.75], [2.19, 3.05, 20.75], [0.03, 2.29, 20.75], [-1.0, 5.33, 22.63], [-3.1, 9.15, 22.63], [-5.28, 6.1, 22.63], [-5.25, 8.39, 22.63], [0.03, 2.28, 24.5], [-6.31, 9.12, 24.54], [-8.48, 6.09, 24.51], [2.24, 5.32, 24.5], [-5.23, 8.33, 26.41], [-5.16, 6.03, 26.5], [-3.07, 9.14, 26.43], [-0.96, 5.32, 26.32], [2.15, 5.44, 28.4], [4.08, 6.25, 27.78], [1.94, 3.35, 27.84], [-0.03, 2.33, 28.23], [-7.49, 5.41, 7.62], [-3.43, 9.33, 8.15], [0.86, 6.47, 8.14], [-3.19, 2.34, 7.3], [-1.98, 8.38, 9.53], [0.29, 8.97, 9.32], [4.31, 6.09, 9.49], [-4.24, 5.25, 9.5], [-3.17, 2.29, 11.36], [1.14, 6.09, 11.36], [-3.08, 9.16, 11.37], [-3.08, 11.44, 11.38], [-4.22, 5.34, 13.25], [-2.06, 6.1, 13.25], [-4.25, 3.05, 13.25], [-2.04, 8.38, 13.25], [-3.07, 11.43, 15.12], [-3.1, 9.15, 15.12], [1.15, 6.1, 15.12], [-3.19, 2.29, 15.13], [-2.03, 8.39, 17.0], [-4.25, 3.05, 17.0], [-2.06, 6.1, 17.0], [-4.22, 5.33, 17.0], [1.18, 8.38, 18.87], [1.15, 6.1, 18.88], [-3.1, 9.15, 18.88], [-7.44, 5.34, 18.88], [-4.22, 5.34, 20.75], [-2.06, 6.1, 20.75], [-4.25, 3.05, 20.75], [-2.04, 8.38, 20.75], [-3.07, 11.43, 22.63], [-1.03, 3.05, 22.63], [1.15, 6.1, 22.63], [-3.19, 2.29, 22.63], [-2.05, 8.39, 24.5], [0.1, 9.16, 24.49], [-2.07, 6.11, 24.49], [-4.22, 5.34, 24.51], [1.14, 8.33, 26.35], [1.22, 6.04, 26.42], [-1.11, 3.04, 26.34], [-7.36, 5.33, 26.37], [-4.26, 5.31, 28.45], [-2.37, 6.18, 27.79], [-4.32, 3.13, 28.15], [-2.04, 8.34, 28.28], [-1.53, 10.3, 48.62], [-4.04, 9.79, 48.79], [-4.04, 9.8, 46.26], [-1.54, 10.29, 46.2], [-1.54, 10.3, 43.7], [-4.05, 9.79, 43.7], [-4.05, 9.79, 41.16], [-1.54, 10.3, 41.16], [-1.54, 10.3, 38.63], [-4.05, 9.79, 38.63], [-4.05, 9.79, 36.1], [-1.54, 10.3, 36.1], [-1.54, 10.3, 33.6], [-4.1, 9.82, 33.66], [-4.02, 9.83, 31.23], [-1.63, 10.32, 31.22], [1.3, 8.27, 48.62], [-1.21, 7.76, 48.79], [-1.2, 7.76, 46.26], [1.3, 8.26, 46.2], [1.3, 8.26, 43.7], [-1.21, 7.75, 43.7], [-1.21, 7.75, 41.16], [1.3, 8.26, 41.16], [1.3, 8.26, 38.63], [-1.21, 7.75, 38.63], [-1.21, 7.75, 36.1], [1.3, 8.26, 36.1], [1.29, 8.28, 33.71], [-1.17, 7.75, 33.56], [-1.4, 7.79, 31.06], [1.05, 8.35, 30.16], [4.13, 6.24, 48.62], [1.62, 5.72, 48.79], [1.63, 5.73, 46.26], [4.13, 6.23, 46.2], [4.13, 6.23, 43.7], [1.62, 5.72, 43.7], [1.62, 5.72, 41.16], [4.13, 6.23, 41.16], [4.13, 6.23, 38.63], [1.62, 5.72, 38.63], [1.62, 5.72, 36.1], [4.13, 6.23, 36.1], [4.11, 6.26, 33.51], [1.59, 5.77, 33.45], [1.57, 5.61, 30.84], [4.12, 6.28, 31.06], [-3.72, 7.25, 48.62], [-6.23, 6.74, 48.79], [-6.22, 6.75, 46.26], [-3.72, 7.25, 46.2], [-3.72, 7.25, 43.7], [-6.23, 6.74, 43.7], [-6.23, 6.74, 41.16], [-3.72, 7.25, 41.16], [-3.72, 7.25, 38.63], [-6.23, 6.74, 38.63], [-6.23, 6.74, 36.1], [-3.72, 7.25, 36.1], [-3.75, 7.26, 33.61], [-6.26, 6.77, 33.65], [-6.24, 6.68, 31.2], [-3.76, 7.32, 31.22], [-0.89, 5.22, 48.62], [-3.4, 4.71, 48.79], [-3.39, 4.71, 46.26], [-0.89, 5.21, 46.2], [-0.89, 5.21, 43.7], [-3.4, 4.71, 43.7], [-3.4, 4.71, 41.16], [-0.89, 5.21, 41.16], [-0.89, 5.21, 38.63], [-3.4, 4.71, 38.63], [-3.4, 4.71, 36.1], [-0.89, 5.21, 36.1], [-0.91, 5.21, 33.42], [-3.4, 4.66, 33.54], [-3.5, 4.93, 30.9], [-0.94, 5.23, 30.87], [1.95, 3.19, 48.62], [-0.56, 2.68, 48.79], [-0.56, 2.68, 46.26], [1.94, 3.18, 46.2], [1.94, 3.18, 43.7], [-0.57, 2.67, 43.7], [-0.57, 2.67, 41.16], [1.94, 3.18, 41.16], [1.94, 3.18, 38.63], [-0.57, 2.67, 38.63], [-0.57, 2.67, 36.1], [1.94, 3.18, 36.1], [1.93, 3.19, 33.57], [-0.62, 2.69, 33.48], [-0.46, 2.74, 30.83], [-6.51, 9.21, 30.99]], "largest_force_eV_per_A": 0.075}, "run_times": ["structure search with the learned potential PET-MAD and D3 (192 atoms): 343 s on 16 vCPUs (AMD EPYC).", "r²SCAN+rVV10 potentials and edges of a bulk crystal in our DFT code, 2 runs (2 to 8 atoms): 7 s each on 16 vCPUs (AMD EPYC).", "HSE06 band edges of a bulk crystal in our DFT code, 2 runs (2 to 8 atoms): 4 to 11 s each on 16 vCPUs (AMD EPYC).", "r²SCAN+rVV10 relaxation of a slab in our DFT code, 3 runs (96 to 192 atoms): 41 to 334 s each on 16 vCPUs (AMD EPYC).", "r²SCAN+rVV10 single point of a slab in our DFT code, 3 runs (96 to 192 atoms): 50 to 228 s each on 16 vCPUs (AMD EPYC, Intel Xeon)."]}